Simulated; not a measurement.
{"series": "The 180° wall on (10-10), the zigzag inversion boundary IDB*, in AlN with about 21% of its Al replaced, in arrangement 2", "what_changes": "the guests", "about": "These values are gathered from the members' own records, and the series may have further members that aren't given here. A pair of members is compared in the methods that have both. The methods disagree on it if two put it in opposite orders, each by more than any stated margin, and it's otherwise too close to tell if one is within that margin. Signs are counted likewise. A percentage is null where the mean size is within the margin. Agreement between methods doesn't show that they're right.", "quantities": [{"quantity": "the wall's energy, in mJ/m²", "methods_and_checks": ["Plane-wave PAW DFT at 0 K in the DFT code. The structures are r²SCAN+rVV10's, and the other methods are single points on those, scaled to their own lattices. No directly measured wall energy was found to check these against."], "members": [{"member": "B", "r²SCAN+rVV10": 214.0, "r²SCAN": 201.0, "PBEsol": 210.0, "LDA": 226.0, "HSE06": 201.0}, {"member": "Sc", "r²SCAN+rVV10": 163.0, "r²SCAN": 155.0, "PBEsol": 160.0, "LDA": 168.0, "HSE06": 154.0}], "agreement": {"margin": 10.0, "all methods": {"on_each_member's_sign": {"agree": 2, "disagree": 0}, "on_each_pair's_order": {"agree": 1, "disagree": 0}}, "r²SCAN against r²SCAN+rVV10": {"on_each_member's_sign": {"agree": 2, "disagree": 0}, "on_each_pair's_order": {"agree": 1, "disagree": 0}, "mean_difference": -10.5, "mean_absolute_difference_as_percent_of_the_mean_size": 5.6, "mean_absolute_difference_in_changes_between_members_as_percent_of_their_mean_size": 9.8}, "PBEsol against r²SCAN+rVV10": {"on_each_member's_sign": {"agree": 2, "disagree": 0}, "on_each_pair's_order": {"agree": 1, "disagree": 0}, "mean_difference": -3.5, "mean_absolute_difference_as_percent_of_the_mean_size": 1.9, "mean_absolute_difference_in_changes_between_members_as_percent_of_their_mean_size": 2.0}, "LDA against r²SCAN+rVV10": {"on_each_member's_sign": {"agree": 2, "disagree": 0}, "on_each_pair's_order": {"agree": 1, "disagree": 0}, "mean_difference": 8.5, "mean_absolute_difference_as_percent_of_the_mean_size": 4.5, "mean_absolute_difference_in_changes_between_members_as_percent_of_their_mean_size": 13.7}, "HSE06 against r²SCAN+rVV10": {"on_each_member's_sign": {"agree": 2, "disagree": 0}, "on_each_pair's_order": {"agree": 1, "disagree": 0}, "mean_difference": -11.0, "mean_absolute_difference_as_percent_of_the_mean_size": 5.8, "mean_absolute_difference_in_changes_between_members_as_percent_of_their_mean_size": 7.8}}}, {"quantity": "the mean barrier to one step of the wall, in mJ/m²", "methods_and_checks": ["Plane-wave PAW DFT at 0 K in the DFT code. The structures are r²SCAN+rVV10's, and the other methods are single points on those, scaled to their own lattices. These barriers are for a periodic cell, and none has been checked against a measurement. In AlN eight defects' effects on one changed by 100% of their mean size, on average, in a cell of twice the area. The wall was held flat, so that all the rows of atoms in one plane reverse together. A wall that moves row by row meets lower barriers."], "members": [{"member": "B", "r²SCAN+rVV10": 490.0, "r²SCAN": 486.0, "PBEsol": 477.0, "LDA": 507.0, "HSE06": 504.0}, {"member": "Sc", "r²SCAN+rVV10": 389.0, "r²SCAN": 390.0, "PBEsol": 350.0, "LDA": 366.0, "HSE06": 383.0}], "agreement": {"margin": 10.0, "all methods": {"on_each_member's_sign": {"agree": 2, "disagree": 0}, "on_each_pair's_order": {"agree": 1, "disagree": 0}}, "r²SCAN against r²SCAN+rVV10": {"on_each_member's_sign": {"agree": 2, "disagree": 0}, "on_each_pair's_order": {"agree": 1, "disagree": 0}, "mean_difference": -1.5, "mean_absolute_difference_as_percent_of_the_mean_size": 0.6, "mean_absolute_difference_in_changes_between_members_as_percent_of_their_mean_size": 5.0}, "PBEsol against r²SCAN+rVV10": {"on_each_member's_sign": {"agree": 2, "disagree": 0}, "on_each_pair's_order": {"agree": 1, "disagree": 0}, "mean_difference": -26.0, "mean_absolute_difference_as_percent_of_the_mean_size": 5.9, "mean_absolute_difference_in_changes_between_members_as_percent_of_their_mean_size": 25.7}, "LDA against r²SCAN+rVV10": {"on_each_member's_sign": {"agree": 2, "disagree": 0}, "on_each_pair's_order": {"agree": 1, "disagree": 0}, "mean_difference": -3.0, "mean_absolute_difference_as_percent_of_the_mean_size": 4.6, "mean_absolute_difference_in_changes_between_members_as_percent_of_their_mean_size": 39.6}, "HSE06 against r²SCAN+rVV10": {"on_each_member's_sign": {"agree": 2, "disagree": 0}, "on_each_pair's_order": {"agree": 1, "disagree": 0}, "mean_difference": 4.0, "mean_absolute_difference_as_percent_of_the_mean_size": 2.3, "mean_absolute_difference_in_changes_between_members_as_percent_of_their_mean_size": 19.8}}}]}